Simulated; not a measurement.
{"subject": "Diffusion of Al's own atoms along the coincidence interface of Al(111) with Ti-terminated TiN(111)", "series": ["Solutes and the host's own atoms diffusing along the coincidence interface of Al(111) with Ti-terminated TiN(111), in which the moving element changes", "Diffusion of the host's own atoms along interfaces of Al (fcc), in which the liner or cap changes"], "method": "Plane-wave PAW r²SCAN, at a cutoff of 510 eV, with no spin–orbit coupling, zero-point energy, tunnelling or entropy. The periodic cell has 161 sites and one defect, 10.2 Å from its images. Its size is fixed, as are the atoms at its second interface, 13.9 Å away through the Al and 9.6 Å on the other side. The perfect crystal's cell has 108 sites, and meshes that are about as dense. A learned potential proposed the defect's forms and the hops between them, some of several atoms at once, from 4.5 Å into the Al, where heights are negative, to 1.0 Å beyond the interface. An optimiser of ours then relaxed on r²SCAN's forces the forms that might be lowest, and the forms and saddles of the lowest routes, aiming at 0.03 eV/Å, on 4 k-points and with a Gaussian smearing of 0.25 eV. Those runs had no spin. Each relaxed hop was traced from end to end, in steps that move no atom by more than about 1 Å, so a short one may have no points but its ends and its top. No frequencies were calculated. Each energy is a single point on 28 k-points, with a search for lower electronic states, extrapolated from a smearing of 0.15 eV. There the program solves a few k-points and interpolates to the rest, and the search's trials take a coarser mesh. The other methods are such single points on r²SCAN's deciding structures, on 28 k-points, scaled to their own volume of Al: PBEsol (480 eV, lengths × 1.0048) and RPBE (480 eV, lengths × 1.0177). Lengths, charges and moments are r²SCAN's. A route is a chain of hops that carries the defect on without end, at least partly along the named direction, and its migration barrier is its highest point over that defect's lowest form. An activation energy adds the cost of forming that defect, with the host's atoms taken from or given to the perfect crystal.", "known_errors": "In random cases without a gap, a second search, twice as hard and on another potential, changed the easiest direction's value by 0.03 eV on average (2% of the mean value), and by over 0.1 eV in 4 of 32, and the other direction's by 0.02 eV on average (1% of the mean value), and by over 0.1 eV in 3 of 32. In tests, mostly of metals' grain boundaries, a new search in a cell of about twice the area changed the easiest direction's value by 0.15 eV on average (8% of the mean value), and by over 0.1 eV in 7 of 12, and the other direction's by 0.13 eV on average (6% of the mean value), and by over 0.1 eV in 3 of 11. One ordered boundary or interface at 0 K isn't a real one, which is more disordered and has many routes.", "lab_check": "This sort missed its lab check, of activation energies along wires' interfaces. Differences between liners or caps were off by 0.39 eV, or 128% of their measured size. Real liners and caps are often amorphous, and ours are crystals.", "clean_interface": {"method": "r²SCAN", "surface_cells_of_wire_and_partner": [13, 12], "angle_between_their_shortest_lattice_vectors_deg": 16.1, "wire_strain_percent": 0, "partner_principal_strains_percent": [-1.7, -1.7], "wire_thickness_A": 13.9, "partner_thickness_A": 9.6, "wire_atoms_in_a_full_layer": 13, "wire_atoms_added_at_the_interface": -1, "wires_outer_layers": [{"atoms": 12, "spacing_from_the_partners_first_layer_A": 2.22}], "pairs_across_the_interface": {"Al-N": {"shortest_A": 3.73}, "Al-Ti": {"shortest_A": 2.75, "within_3.37_A": {"pairs_per_nm2": 40.1, "mean_A": 2.79}}}, "work_of_parting_one_layer_within_the_wire_J_m2": 1.79, "found_by": "learned potentials' searches over translations and the number of the wire's atoms, with the lowest forms relaxed in r²SCAN. The orientation and termination were chosen, and the interface was kept sharp."}, "in_the_perfect_crystal": [{"defect": "the Al vacancy", "searched": {"PET-MAD": {"starts": 5, "forms": 1, "paths": 1}, "r²SCAN": {"forms": 1, "paths": 1}}, "forms": [{"form": "A", "emptiest_Al_site_before_it_was_emptied": {"neighbours_A": {"Al": [2.82, 2.82, 2.82, 2.82, 2.82, 2.82, 2.82, 2.82, 2.82, 2.82, 2.82, 2.82]}, "next_atom_beyond_those_A": 3.99, "Voronoi_volume_A3": 15.9}, "nearest_atom_to_that_site_now_A": 2.78, "over_the_lowest_form_eV": {"r²SCAN": 0.0}}], "formation_energy_eV": {"r²SCAN": 0.74, "PBEsol": 0.76, "RPBE": 0.65}, "main_hops": [{"hop": 1, "between_forms": ["A", "A"], "atoms_that_move_A": [["Al", 2.74]], "Al_at_the_top": {"neighbours_A": {"Al": [2.58, 2.59, 2.59, 2.59, 3.06, 3.06, 3.06, 3.06]}, "next_atom_beyond_those_A": 3.7, "Voronoi_volume_A3": 19.9}, "top_over_its_two_ends_eV": {"r²SCAN": [0.77, 0.77]}, "top_over_the_lowest_form_eV": {"r²SCAN": 0.77}}], "lowest_route_in_any_direction": {"hops_in_a_repeat": 1, "repeat_A": 2.83, "highest_hop": 1, "migration_barrier_eV": {"r²SCAN": 0.77, "PBEsol": 0.63, "RPBE": 0.6}}}, {"defect": "the Al interstitial", "searched": {"PET-MAD": {"starts": 32, "forms": 1, "paths": 62}, "r²SCAN": {"forms": 1, "paths": 1, "further_tops_looked_at": 1}}, "forms": [{"form": "A", "Al_atom_farthest_off_a_site": {"neighbours_A": {"Al": [2.35, 2.48, 2.49, 2.49, 2.49, 2.78, 2.93, 2.93, 2.94, 2.95]}, "next_atom_beyond_those_A": 4.03, "Voronoi_volume_A3": 14.0, "from_the_nearest_Al_site_A": 1.18}, "host_atoms_well_off_their_sites": 2, "over_the_lowest_form_eV": {"r²SCAN": 0.0}}], "formation_energy_eV": {"r²SCAN": 3.59, "PBEsol": 3.03, "RPBE": 2.84}, "main_hops": [{"hop": 1, "between_forms": ["A", "A"], "atoms_that_move_A": [["Al", 1.16], ["Al", 0.9], ["Al", 0.9]], "Al_at_the_top": {"neighbours_A": {"Al": [2.39, 2.39, 2.47, 2.47, 2.58, 2.58, 2.87, 2.88]}, "next_atom_beyond_those_A": 3.49, "Voronoi_volume_A3": 14.0}, "top_over_its_two_ends_eV": {"r²SCAN": [0.14, 0.14]}, "top_over_the_lowest_form_eV": {"r²SCAN": 0.14}}], "lowest_route_in_any_direction": {"hops_in_a_repeat": 2, "repeat_A": 3.99, "highest_hop": 1, "migration_barrier_eV": {"r²SCAN": 0.14, "PBEsol": 0.11, "RPBE": 0.11}}}], "at_the_interface": [{"defect": "the Al vacancy", "searched": {"PET-MAD": {"starts": 41, "forms": 9, "paths": 35}, "r²SCAN": {"forms": 8, "paths": 3, "further_tops_looked_at": 2}}, "forms": [{"form": "A", "emptiest_Al_site_before_it_was_emptied": {"height_A": -3.47, "neighbours_A": {"Al": [2.72, 2.76, 2.81, 2.83, 2.84, 2.85, 2.86, 2.87, 2.87, 2.88, 2.97, 3.08]}, "next_atom_beyond_those_A": 3.96, "Voronoi_volume_A3": 16.5}, "nearest_atom_to_that_site_now_A": 2.65, "over_the_lowest_form_eV": {"r²SCAN": 0.0}}, {"form": "B", "emptiest_Al_site_before_it_was_emptied": {"height_A": -3.55, "neighbours_A": {"Al": [2.66, 2.77, 2.79, 2.79, 2.81, 2.82, 2.83, 2.84, 2.85, 2.87, 3.12, 3.34]}, "next_atom_beyond_those_A": 3.77, "Voronoi_volume_A3": 16.5}, "nearest_atom_to_that_site_now_A": 2.59, "over_the_lowest_form_eV": {"r²SCAN": 0.02}}, {"form": "C", "emptiest_Al_site_before_it_was_emptied": {"height_A": -3.49, "neighbours_A": {"Al": [2.79, 2.79, 2.79, 2.85, 2.85, 2.85, 2.86, 2.86, 2.86, 2.89, 2.89, 2.89]}, "next_atom_beyond_those_A": 4.0, "Voronoi_volume_A3": 16.3}, "nearest_atom_to_that_site_now_A": 2.7, "over_the_lowest_form_eV": {"r²SCAN": 0.07}}, {"form": "D", "emptiest_Al_site_before_it_was_emptied": {"height_A": -3.63, "neighbours_A": {"Al": [2.62, 2.75, 2.75, 2.8, 2.81, 2.81, 2.82, 2.82, 2.84, 2.85]}, "next_atom_beyond_those_A": 3.47, "Voronoi_volume_A3": 16.5}, "nearest_atom_to_that_site_now_A": 2.53, "over_the_lowest_form_eV": {"r²SCAN": 0.07}}, {"form": "E", "emptiest_Al_site_before_it_was_emptied": {"height_A": -1.08, "neighbours_A": {"Al": [2.62, 2.87, 2.92, 2.96, 2.96, 2.96, 2.97], "Ti": [2.75, 2.77, 2.81]}, "next_atom_beyond_those_A": 3.34, "Voronoi_volume_A3": 17.5}, "nearest_atom_to_that_site_now_A": 2.4, "over_the_lowest_form_eV": {"r²SCAN": 1.01}}, {"form": "F", "emptiest_Al_site_before_it_was_emptied": {"height_A": -1.11, "neighbours_A": {"Al": [2.66, 2.87, 2.87, 2.96, 2.96, 2.96, 2.97, 3.03], "Ti": [2.77, 2.78, 2.83]}, "next_atom_beyond_those_A": 3.47, "Voronoi_volume_A3": 17.2}, "nearest_atom_to_that_site_now_A": 2.45, "over_the_lowest_form_eV": {"r²SCAN": 1.06}}, {"form": "G", "emptiest_Al_site_before_it_was_emptied": {"height_A": -1.13, "neighbours_A": {"Al": [2.73, 2.87, 2.87, 2.89, 2.92, 2.92, 2.96, 3.03, 3.12], "Ti": [2.78, 2.81, 2.83]}, "next_atom_beyond_those_A": 3.77, "Voronoi_volume_A3": 17.0}, "nearest_atom_to_that_site_now_A": 2.56, "over_the_lowest_form_eV": {"r²SCAN": 1.1}}], "formation_energy_eV": {"r²SCAN": 0.6, "PBEsol": 0.65, "RPBE": 0.52}, "main_hops": [{"hop": 1, "between_forms": ["D", "D"], "atoms_that_move_A": [["Al", 2.79]], "Al_at_the_top": {"height_A": -3.41, "neighbours_A": {"Al": [2.59, 2.64, 2.66, 2.68, 2.82, 2.99, 3.14, 3.19]}, "next_atom_beyond_those_A": 3.44, "Voronoi_volume_A3": 19.9}, "top_over_its_two_ends_eV": {"r²SCAN": [0.4, 0.4]}, "top_over_the_lowest_form_eV": {"r²SCAN": 0.47}}, {"hop": 2, "between_forms": ["B", "D"], "atoms_that_move_A": [["Al", 2.56]], "Al_at_the_top": {"height_A": -3.35, "neighbours_A": {"Al": [2.59, 2.61, 2.64, 2.67, 2.89, 3.03, 3.12]}, "next_atom_beyond_those_A": 3.28, "Voronoi_volume_A3": 19.9}, "top_over_its_two_ends_eV": {"r²SCAN": [0.46, 0.41]}, "top_over_the_lowest_form_eV": {"r²SCAN": 0.48}}, {"hop": 3, "between_forms": ["B", "C"], "atoms_that_move_A": [["Al", 2.72]], "Al_at_the_top": {"height_A": -3.4, "neighbours_A": {"Al": [2.6, 2.68, 2.68, 2.74, 2.75, 3.01, 3.12, 3.13]}, "next_atom_beyond_those_A": 3.37, "Voronoi_volume_A3": 20.1}, "top_over_its_two_ends_eV": {"r²SCAN": [0.46, 0.41]}, "top_over_the_lowest_form_eV": {"r²SCAN": 0.48}}], "lowest_route_along_[-101]": {"hops_in_a_repeat": 5, "repeat_A": {"[-101]": 7.06, "[1-21]": 7.34}, "highest_hop": 3, "migration_barrier_eV": {"r²SCAN": 0.48, "PBEsol": 0.43, "RPBE": 0.45}}, "lowest_route_along_[1-21]": {"hops_in_a_repeat": 5, "repeat_A": {"[-101]": 7.06, "[1-21]": 7.34}, "highest_hop": 3, "migration_barrier_eV": {"r²SCAN": 0.48, "PBEsol": 0.43, "RPBE": 0.45}}}, {"defect": "the Al interstitial", "searched": {"PET-MAD": {"starts": 154, "forms": 13, "paths": 213}, "r²SCAN": {"forms": 4, "paths": 4, "further_tops_looked_at": 19}}, "forms": [{"form": "A", "Al_atom_farthest_off_a_site": {"height_A": -1.24, "neighbours_A": {"Al": [2.47, 2.47, 2.47]}, "next_atom_beyond_those_A": 2.82, "Voronoi_volume_A3": 15.2, "from_the_nearest_Al_site_A": 1.69}, "host_atoms_well_off_their_sites": 3, "over_the_lowest_form_eV": {"r²SCAN": 0.0}}, {"form": "B", "Al_atom_farthest_off_a_site": {"height_A": -1.86, "neighbours_A": {"Al": [2.43, 2.46, 2.46, 2.51, 2.56, 2.58], "Ti": [2.83]}, "next_atom_beyond_those_A": 3.28, "Voronoi_volume_A3": 15.1, "from_the_nearest_Al_site_A": 1.65}, "host_atoms_well_off_their_sites": 1, "over_the_lowest_form_eV": {"r²SCAN": 0.22}}, {"form": "C", "Al_atom_farthest_off_a_site": {"height_A": -1.27, "neighbours_A": {"Al": [2.39, 2.41, 2.57, 2.71, 2.78, 2.81, 2.94], "Ti": [2.7, 2.95, 3.11]}, "next_atom_beyond_those_A": 3.58, "Voronoi_volume_A3": 15.0, "from_the_nearest_Al_site_A": 1.29}, "host_atoms_well_off_their_sites": 2, "over_the_lowest_form_eV": {"r²SCAN": 0.26}}, {"form": "D", "Al_atom_farthest_off_a_site": {"height_A": -1.27, "neighbours_A": {"Al": [2.4, 2.41, 2.58, 2.7, 2.77, 2.81, 2.94], "Ti": [2.68, 2.97, 3.11]}, "next_atom_beyond_those_A": 3.58, "Voronoi_volume_A3": 15.0, "from_the_nearest_Al_site_A": 1.31}, "host_atoms_well_off_their_sites": 2, "over_the_lowest_form_eV": {"r²SCAN": 0.27}}], "formation_energy_eV": {"r²SCAN": 1.62, "PBEsol": 1.61, "RPBE": 1.58}, "main_hops": [{"hop": 1, "between_forms": ["B", "C"], "atoms_that_move_A": [["Al", 1.17], ["Al", 1.0], ["Al", 0.8]], "Al_at_the_top": {"height_A": -1.55, "neighbours_A": {"Al": [2.4, 2.48, 2.54, 2.59, 2.69, 2.79, 2.93], "Ti": [2.72]}, "next_atom_beyond_those_A": 3.23, "Voronoi_volume_A3": 15.5}, "top_over_its_two_ends_eV": {"r²SCAN": [0.08, 0.04]}, "top_over_the_lowest_form_eV": {"r²SCAN": 0.3}}, {"hop": 2, "between_forms": ["A", "D"], "atoms_that_move_A": [["Al", 1.69], ["Al", 1.59], ["Al", 1.42], ["Al", 0.96]], "Al_at_the_top": {"height_A": -1.19, "neighbours_A": {"Al": [2.54, 2.59, 2.69, 2.7, 2.71, 2.84, 2.95], "Ti": [2.65, 2.85]}, "next_atom_beyond_those_A": 3.34, "Voronoi_volume_A3": 15.8}, "top_over_its_two_ends_eV": {"r²SCAN": [0.32, 0.05]}, "top_over_the_lowest_form_eV": {"r²SCAN": 0.32}}, {"hop": 3, "between_forms": ["A", "B"], "atoms_that_move_A": [["Al", 1.73], ["Al", 1.23], ["Al", 0.94], ["Al", 0.87]], "Al_at_the_top": {"height_A": -1.52, "neighbours_A": {"Al": [2.39, 2.42, 2.62, 2.62, 2.63, 2.79, 3.02], "Ti": [2.72]}, "next_atom_beyond_those_A": 3.36, "Voronoi_volume_A3": 15.5}, "top_over_its_two_ends_eV": {"r²SCAN": [0.34, 0.12]}, "top_over_the_lowest_form_eV": {"r²SCAN": 0.34}}], "lowest_route_along_[-101]": {"highest_hop": 3, "migration_barrier_eV": {"r²SCAN": 0.34, "PBEsol": 0.21, "RPBE": 0.19}}, "lowest_route_along_[1-21]": {"highest_hop": 3, "migration_barrier_eV": {"r²SCAN": 0.34, "PBEsol": 0.21, "RPBE": 0.19}}}], "result": {"in the perfect crystal": {"carried_in_r²SCAN_by": "the Al vacancy", "activation_energy_eV": {"r²SCAN": 1.52, "PBEsol": 1.39, "RPBE": 1.24}}, "along [-101]": {"carried_in_r²SCAN_by": "the Al vacancy", "activation_energy_eV": {"r²SCAN": 1.08, "PBEsol": 1.08, "RPBE": 0.97}}, "along [1-21]": {"carried_in_r²SCAN_by": "the Al vacancy", "activation_energy_eV": {"r²SCAN": 1.08, "PBEsol": 1.08, "RPBE": 0.97}}, "easiest_direction_less_the_perfect_crystal_eV": {"r²SCAN": -0.44, "PBEsol": -0.31, "RPBE": -0.27}, "agreement": "The methods agree on the sign. In r²SCAN, PBEsol and RPBE the activation energy is lower along the interface. They span 0.17 eV, or 39% of the largest.", "log10_rates": {"about": "The common logarithm of (kT/h) exp(−E/kT), per second, with that activation energy as E. The prefactor is assumed, and entropies and correlation are left out, so it may be off by a few powers of ten.", "at_100_C": {"easiest direction": {"r²SCAN": -1.7, "PBEsol": -1.7, "RPBE": -0.2, "spread": 1.5}, "perfect crystal": {"r²SCAN": -7.6, "PBEsol": -5.9, "RPBE": -3.9, "spread": 3.7}}, "at_400_C": {"easiest direction": {"r²SCAN": 5.1, "PBEsol": 5.1, "RPBE": 5.9, "spread": 0.8}, "perfect crystal": {"r²SCAN": 1.8, "PBEsol": 2.7, "RPBE": 3.9, "spread": 2.1}}}}, "structures": {"of": "the Al vacancy, at the interface, relaxed in r²SCAN", "cell_A": [[9.8873, 2.4465, 0.0], [-7.0623, 7.3394, 0.0], [0.0, 0.0, 23.5013]], "interface_at_z_A": 11.75, "symbols": "N N N N N N N N N N N N Ti Ti Ti Ti Ti Ti Ti Ti Ti Ti Ti Ti Al Al Al Al Al Al Al Al Al Al Al Al Al Ti Ti Ti Ti Ti Ti Ti Ti Ti Ti Ti Ti N N N N N N N N N N N N Ti Ti Ti Ti Ti Ti Ti Ti Ti Ti Ti Ti N N N N N N N N N N N N Ti Ti Ti Ti Ti Ti Ti Ti Ti Ti Ti Ti Al Al Al Al Al Al Al Al Al Al Al Al Al Al Al Al Al Al Al Al Al Al Al Al Al Al Al Al Al Al Al Al Al Al Al Al Al Al Al Al Al Al Al Al Al Al Al Al Al Al Al Al Al Al Al Al Al Al Al Al Al Al Al", "lowest_form_A": [[-0.23, 4.52, 18.96], [-3.74, 8.15, 19.0], [2.59, 3.69, 19.0], [1.87, 6.55, 19.01], [-0.93, 7.37, 18.99], [5.45, 2.89, 19.0], [4.73, 5.71, 18.99], [8.29, 2.08, 19.01], [-2.31, 2.47, 18.96], [-3.04, 5.29, 18.96], [-5.85, 6.09, 19.01], [0.51, 1.65, 18.99], [-0.65, 2.91, 20.14], [-4.19, 6.48, 20.17], [2.17, 2.04, 20.16], [1.37, 4.91, 20.17], [-1.44, 5.74, 20.14], [4.96, 1.28, 20.16], [4.23, 4.07, 20.16], [0.68, 7.84, 20.14], [7.12, 3.33, 20.17], [-3.5, 3.64, 20.14], [3.51, 6.87, 20.14], [-6.95, 7.36, 20.14], [5.38, 4.9, 22.44], [3.92, 7.62, 22.59], [9.14, 2.45, 22.59], [-1.91, 2.46, 22.46], [-3.24, 4.95, 22.46], [-4.95, 7.61, 22.44], [0.88, 2.62, 22.44], [-0.42, 4.86, 22.46], [-1.95, 7.2, 22.44], [3.79, 2.46, 22.42], [2.73, 5.01, 22.44], [1.13, 7.11, 22.59], [6.52, 2.1, 22.44], [-4.2, 6.55, 12.85], [-0.67, 2.88, 12.85], [-1.39, 5.74, 12.86], [4.97, 1.26, 12.85], [2.15, 2.05, 12.82], [1.43, 4.91, 12.86], [0.73, 7.78, 12.88], [4.25, 4.1, 12.85], [3.55, 6.96, 12.87], [0.03, 0.02, 12.87], [7.08, 3.29, 12.86], [-3.51, 3.69, 12.86], [-2.56, 6.96, 14.02], [0.97, 3.28, 14.02], [0.26, 6.14, 14.02], [6.62, 1.66, 14.03], [3.79, 2.47, 14.02], [3.08, 5.32, 14.03], [2.38, 8.18, 14.03], [5.9, 4.51, 14.02], [-4.68, 4.92, 14.02], [1.68, 0.43, 14.02], [-1.15, 1.25, 14.02], [-1.86, 4.1, 14.01], [-3.04, 5.32, 15.24], [0.5, 1.65, 15.23], [-0.21, 4.51, 15.24], [-0.92, 7.36, 15.24], [3.32, 0.84, 15.23], [2.61, 3.69, 15.24], [1.9, 6.55, 15.24], [5.44, 2.88, 15.24], [4.73, 5.73, 15.24], [-5.86, 6.13, 15.24], [8.27, 2.06, 15.24], [-2.33, 2.47, 15.24], [-1.39, 5.73, 16.5], [2.15, 2.05, 16.51], [1.43, 4.91, 16.5], [0.73, 7.77, 16.51], [4.97, 1.25, 16.51], [4.26, 4.1, 16.51], [3.55, 6.95, 16.51], [7.09, 3.29, 16.5], [-3.51, 3.69, 16.5], [-4.21, 6.54, 16.5], [0.03, 0.02, 16.51], [-0.68, 2.87, 16.5], [-1.86, 4.1, 17.76], [-5.38, 7.75, 17.77], [0.97, 3.28, 17.77], [0.26, 6.14, 17.78], [-2.56, 6.95, 17.77], [3.79, 2.46, 17.77], [3.07, 5.32, 17.78], [6.62, 1.66, 17.78], [5.9, 4.5, 17.77], [-4.69, 4.9, 17.78], [2.38, 8.17, 17.78], [-1.15, 1.24, 17.78], [6.59, 4.07, 1.29], [5.2, 6.56, 1.3], [-6.13, 6.6, 1.36], [-0.47, 1.65, 1.3], [-1.87, 4.1, 1.29], [-3.3, 6.58, 1.28], [2.36, 1.68, 1.29], [0.99, 4.1, 1.28], [-0.45, 6.53, 1.3], [5.17, 1.64, 1.29], [3.8, 4.09, 1.3], [2.42, 6.53, 1.36], [0.92, 8.95, 1.35], [-4.69, 5.76, 3.61], [0.95, 0.86, 3.62], [-0.46, 3.28, 3.59], [-1.88, 5.74, 3.59], [-3.28, 8.19, 3.61], [2.36, 3.28, 3.62], [0.95, 5.71, 3.61], [-0.49, 8.18, 3.62], [5.16, 3.28, 3.62], [3.78, 5.72, 3.63], [2.36, 8.19, 3.63], [7.99, 3.29, 3.6], [6.59, 5.74, 3.59], [-3.29, 4.92, 5.9], [-4.7, 7.39, 5.93], [0.96, 2.46, 5.96], [-0.48, 4.9, 5.91], [-1.9, 7.37, 5.95], [3.74, 2.47, 6.01], [2.35, 4.91, 5.94], [0.92, 7.36, 5.9], [6.56, 2.48, 5.92], [5.18, 4.91, 5.93], [3.78, 7.38, 5.89], [9.4, 2.5, 5.9], [-1.89, 2.48, 5.9], [-1.9, 4.12, 8.26], [-3.34, 6.61, 8.25], [1.02, 3.98, 8.26], [-0.4, 6.44, 8.22], [5.11, 1.59, 8.3], [3.81, 4.12, 8.29], [2.42, 6.58, 8.13], [0.87, 8.95, 8.14], [6.58, 4.1, 8.23], [5.2, 6.62, 8.2], [-6.13, 6.66, 8.14], [-0.55, 1.66, 8.2], [-0.26, 4.54, 10.62], [-3.69, 8.15, 10.57], [2.52, 3.68, 10.62], [1.84, 6.56, 10.68], [-0.88, 7.43, 10.65], [5.46, 2.96, 10.63], [4.67, 5.72, 10.65], [-5.83, 6.08, 10.67], [8.32, 2.11, 10.68], [-2.29, 2.5, 10.62], [-3.03, 5.27, 10.63], [0.54, 1.6, 10.62]], "top_of_the_easiest_route_A": [[-0.23, 4.52, 18.96], [-3.74, 8.15, 19.0], [2.59, 3.69, 19.0], [1.87, 6.55, 19.01], [-0.93, 7.37, 18.99], [5.45, 2.89, 19.0], [4.73, 5.71, 18.99], [8.29, 2.08, 19.01], [-2.31, 2.47, 18.96], [-3.04, 5.29, 18.96], [-5.85, 6.09, 19.01], [0.51, 1.65, 18.99], [-0.65, 2.91, 20.14], [-4.19, 6.48, 20.17], [2.17, 2.04, 20.16], [1.37, 4.91, 20.17], [-1.44, 5.74, 20.14], [4.96, 1.28, 20.16], [4.23, 4.07, 20.16], [0.68, 7.84, 20.14], [7.12, 3.33, 20.17], [-3.5, 3.64, 20.14], [3.51, 6.87, 20.14], [-6.95, 7.36, 20.14], [5.38, 4.9, 22.44], [3.92, 7.62, 22.59], [9.14, 2.45, 22.59], [-1.91, 2.46, 22.46], [-3.24, 4.95, 22.46], [-4.95, 7.61, 22.44], [0.88, 2.62, 22.44], [-0.42, 4.86, 22.46], [-1.95, 7.2, 22.44], [3.79, 2.46, 22.42], [2.73, 5.01, 22.44], [1.13, 7.11, 22.59], [6.52, 2.1, 22.44], [-4.2, 6.54, 12.85], [-0.68, 2.87, 12.86], [-1.38, 5.74, 12.85], [4.98, 1.25, 12.84], [2.15, 2.05, 12.85], [1.44, 4.91, 12.86], [0.73, 7.77, 12.85], [4.26, 4.1, 12.85], [3.56, 6.95, 12.86], [0.04, 0.02, 12.86], [7.09, 3.28, 12.85], [-3.5, 3.69, 12.85], [-2.56, 6.96, 14.02], [0.97, 3.28, 14.02], [0.26, 6.14, 14.02], [6.62, 1.66, 14.02], [3.8, 2.46, 14.02], [3.08, 5.32, 14.03], [2.38, 8.17, 14.02], [5.91, 4.5, 14.02], [-4.68, 4.91, 14.02], [1.68, 0.42, 14.03], [-1.15, 1.24, 14.02], [-1.86, 4.1, 14.01], [-3.04, 5.32, 15.23], [0.5, 1.65, 15.24], [-0.21, 4.51, 15.24], [-0.91, 7.36, 15.23], [3.32, 0.83, 15.24], [2.62, 3.69, 15.24], [1.91, 6.54, 15.24], [5.44, 2.87, 15.24], [4.73, 5.72, 15.24], [-5.86, 6.13, 15.24], [8.27, 2.06, 15.24], [-2.33, 2.46, 15.23], [-1.39, 5.73, 16.5], [2.15, 2.05, 16.51], [1.43, 4.91, 16.5], [0.73, 7.77, 16.51], [4.97, 1.25, 16.51], [4.26, 4.09, 16.51], [3.55, 6.94, 16.51], [7.09, 3.28, 16.5], [-3.51, 3.68, 16.5], [-4.21, 6.54, 16.5], [0.03, 0.01, 16.51], [-0.68, 2.87, 16.5], [-1.86, 4.09, 17.76], [-5.38, 7.75, 17.77], [0.97, 3.27, 17.77], [0.26, 6.14, 17.78], [-2.56, 6.95, 17.77], [3.79, 2.46, 17.78], [3.07, 5.32, 17.77], [6.62, 1.66, 17.77], [5.9, 4.5, 17.77], [-4.69, 4.9, 17.78], [2.38, 8.17, 17.78], [-1.14, 1.24, 17.78], [6.58, 4.09, 1.29], [5.19, 6.58, 1.31], [-6.14, 6.6, 1.36], [-0.5, 1.66, 1.3], [-1.89, 4.12, 1.3], [-3.31, 6.59, 1.28], [2.35, 1.68, 1.3], [0.97, 4.11, 1.27], [-0.46, 6.54, 1.3], [5.16, 1.65, 1.3], [3.79, 4.1, 1.3], [2.41, 6.55, 1.36], [0.9, 8.96, 1.36], [-4.71, 5.77, 3.62], [0.92, 0.87, 3.62], [-0.48, 3.3, 3.58], [-1.9, 5.77, 3.61], [-3.31, 8.2, 3.65], [2.34, 3.29, 3.62], [0.93, 5.74, 3.59], [-0.52, 8.2, 3.64], [5.14, 3.3, 3.63], [3.76, 5.75, 3.63], [2.33, 8.2, 3.64], [7.96, 3.32, 3.61], [6.57, 5.76, 3.6], [-3.3, 4.96, 5.97], [-4.78, 7.43, 5.93], [0.88, 2.53, 5.95], [-0.48, 4.95, 5.88], [-1.92, 7.34, 6.06], [3.72, 2.49, 5.99], [2.35, 4.94, 5.92], [0.9, 7.37, 5.91], [6.52, 2.47, 5.94], [5.17, 4.94, 5.95], [3.77, 7.42, 5.91], [9.33, 2.54, 5.9], [-1.93, 2.53, 5.92], [-1.48, 5.27, 8.35], [-3.65, 6.71, 8.3], [2.2, 1.81, 8.32], [0.99, 4.24, 8.23], [5.07, 1.58, 8.33], [3.81, 4.15, 8.28], [2.41, 6.61, 8.11], [0.75, 8.83, 8.17], [6.54, 4.08, 8.23], [5.21, 6.64, 8.21], [-6.36, 6.72, 8.18], [-0.65, 1.82, 8.24], [-0.22, 4.48, 10.65], [-3.69, 8.18, 10.64], [2.55, 3.67, 10.63], [1.87, 6.54, 10.67], [-0.87, 7.41, 10.54], [5.47, 2.95, 10.63], [4.7, 5.7, 10.64], [-5.81, 6.06, 10.66], [8.32, 2.1, 10.66], [-2.29, 2.48, 10.6], [-3.04, 5.28, 10.61], [0.52, 1.58, 10.64]]}, "run_times": ["search for forms and paths on the learned potential PET-MAD, 2 runs (160 to 162 atoms): 488 to 2,940 s each on 16 vCPUs (AMD EPYC).", "r²SCAN relaxations of forms, paths and saddles in the DFT code, 26 runs (107 to 162 atoms): 47 to 2,003 s each on 8 vCPUs (AMD EPYC, AMD EPYC 9755, Intel Xeon).", "search for forms and paths on the learned potential PET-MAD, 14 runs (107 to 162 atoms): 1 to 695 s each on 8 vCPUs (AMD EPYC, Intel Xeon).", "r²SCAN single point, with a search for lower electronic states, in the DFT code, 8 runs (107 to 161 atoms): 13 to 38 s each on one H200.", "r²SCAN single point, with a search for lower electronic states, in the DFT code, 14 runs (160 to 162 atoms): 461 to 2,126 s each on 16 vCPUs (AMD EPYC, AMD EPYC 9755, Intel Xeon, Intel Xeon Platinum 8259CL, Intel Xeon Platinum 8488C).", "PBEsol stresses of the perfect crystal, for its lattice, in the DFT code (1 atoms): 4 s on 16 vCPUs (AMD EPYC).", "PBEsol single point, with a search for lower electronic states, in the DFT code, 7 runs (160 to 162 atoms): 221 to 925 s each on 16 vCPUs (AMD EPYC, Intel Xeon).", "RPBE stresses of the perfect crystal, for its lattice, in the DFT code (1 atoms): 4 s on 16 vCPUs (AMD EPYC).", "RPBE single point, with a search for lower electronic states, in the DFT code, 7 runs (160 to 162 atoms): 240 to 723 s each on 16 vCPUs (AMD EPYC, Intel Xeon).", "PBEsol single point, with a search for lower electronic states, in the DFT code, 5 runs (107 to 161 atoms): 14 to 21 s each on one H200.", "RPBE single point, with a search for lower electronic states, in the DFT code, 5 runs (107 to 161 atoms): 15 to 21 s each on one H200.", "r²SCAN single point, with a search for lower electronic states, in the DFT code (108 atoms): 138 s on 8 vCPUs (AMD EPYC).", "PBEsol single point, with a search for lower electronic states, in the DFT code (108 atoms): 62 s on 8 vCPUs (AMD EPYC).", "RPBE single point, with a search for lower electronic states, in the DFT code (108 atoms): 65 s on 8 vCPUs (AMD EPYC)."]}